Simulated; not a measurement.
{"material": "C2/m Ga₂O₃(100) on P-4m2 AlInAs₂(001) [zincblende (100)]", "family": "junctions of semiconductors and insulators", "design": {"substrate": "AlInAs2", "film": "Ga2O3", "fit": 1}, "method": "One abrupt interface between two stoichiometric slabs in vacuum, at 0 K, with the film strained to the substrate. Indices are on the axes of each space group's standard setting. Each crystal was relaxed beforehand in r²SCAN+rVV10 in VASP. The learned potential PET-MAD ranked its faces and endings, and with D3 chose the arrangement, and but for magnetic metals and some other magnets set the film's thinning and inner displacements and each slab's far face, which DFT holds as they are. r²SCAN+rVV10 in our DFT code (PAW, 480 eV, dipole correction) relaxed up to 6 Å on each side of the interface, and the same atoms of each slab alone, for up to three pairs of endings. The values are those of the pair with the highest work of separation less the cost of its two cuts, which is the potential's less what the bare slabs gain in DFT. Band edges are those of the unstrained bulk crystals in HSE06, plus any spin–orbit shift from r²SCAN in VASP, lined up by the atoms' potentials in each slab's middle, and followed to the interface along any field there.", "check_against_measurements": {"summary": "The valence offsets were compared with published measurements on 103 pairs, whatever face was measured, and the conduction offsets on 40, many of them derived from measured gaps. They were 0.91 and 0.93 eV off (root mean square). Half of the valence offsets were within 0.38 eV, but 19 missed by over 1 eV, and the worst by 3.9 eV. Sorted afterwards, those with a face that is said to be made neutral by a partly filled plane, or with a warning of a field, did no better than predicting no change, and those with a gap of over 6 eV were about 1.2 eV off. The work and the dipole are unchecked. About a fifth of the library was added after this comparison: most of its magnets, ordered alloys and semimetals, every crystal of over 24 atoms, and those with Pr, Nd or a noble gas.", "properties": {"valence offset": {"bar": "missed, with a mean error in a change of 0.92 eV, against a bar of 0.35 and 1.76 for predicting no change", "least_change_taken_as_resolved": "0.95 eV"}, "conduction offset": {"bar": "missed, with a mean error in a change of 0.70 eV, against a bar of 0.35 and 1.42 for predicting no change", "least_change_taken_as_resolved": "0.95 eV"}}}, "warnings": ["Under this face, AlInAs₂'s ordered cell has planes with unlike shares of In and Al, where a random alloy's are alike. So its bare levels and the values belong to this ordering and ending, and needn't be the alloy's.", "AlInAs₂ is a small ordered cell, which stands for a crystal whose mixed atoms are usually disordered. Its gap and band edges may differ from a random one's by a few tenths of an eV.", "Nothing tests how far the two crystals would react in time, or whether this interface could be grown. Other faces, endings or oxygen contents can give very different values."], "caution": "Some of these results are doubtful; see the notes after them.", "substrate": {"formula": "AlInAs2", "space_group": "P-4m2", "lattice_lengths_A": [4.14, 4.14, 5.898], "face": "(001)", "cells_in_the_ending": 2, "outer_planes_before_relaxing": "In, As₂ at 1.6 Å, Al₂ at 2.9 Å", "on_the_relaxed_bare_face": "each element's outermost atom lies at a depth of 0.0 Å for In, 0.3 Å for As and 1.7 Å for Al", "hse06_gap_eV": 1.4, "r2scan_rvv10_gap_without_spin_orbit_coupling_eV": 1.22, "spin_orbit_coupling_included": true, "bare_ionisation_energy_eV": 4.91, "bare_electron_affinity_eV": 3.51}, "film": {"formula": "Ga2O3", "space_group": "C2/m", "lattice_lengths_A": [12.235, 3.04, 5.807], "face": "(100)", "cells_in_the_ending": 1, "outer_planes_before_relaxing": "GaO₂, Ga at 1.0 Å, O₂ at 2.1 Å", "on_the_relaxed_bare_face": "each element's outermost atom lies at a depth of 0.0 Å for O and 0.3 Å for Ga", "note": "The lattice lengths are the unstrained crystal's, and the bare levels the strained film's.", "hse06_gap_eV": 4.17, "r2scan_rvv10_gap_without_spin_orbit_coupling_eV": 2.97, "spin_orbit_coupling_included": true, "bare_ionisation_energy_eV": 8.23, "bare_electron_affinity_eV": 4.06}, "fit": "2 cells of Ga₂O₃(100) on 2 of AlInAs₂(001), with [010] along [110], in 34.3 Å² and 112 atoms; the film is strained by +0.8% and −3.7% in the plane and +1.7% along its normal", "values": {"valence_offset_eV": -3.43, "conduction_offset_eV": -0.66, "work_of_separation_J_per_m2": 0.57, "shortest_distance_across_A": 2.3, "interface_dipole_eV": -0.1, "alignment": "staggered (type II), with the lower conduction edge in Ga₂O₃ and the higher valence edge in AlInAs₂"}, "standard_errors": {}, "definitions": {"valence_offset_eV": "The film's valence edge less the substrate's.", "conduction_offset_eV": "The film's conduction edge less the substrate's.", "work_of_separation_J_per_m2": "The energy to part the interface into two relaxed slabs, with the film still strained.", "shortest_distance_across_A": "The shortest distance between an atom of the substrate and one of the film.", "interface_dipole_eV": "How far joining raises the film's levels against the substrate's, from where a common vacuum level puts them."}, "search": ["the learned potential PET-MAD, with D3's dispersion, relaxed 32 placings, and has a work of separation of 0.60 J/m² for this one", "AlInAs₂(001) is made neutral by a partly filled outer plane, and ends, before relaxing and in 2 cells of its face, in In, As₂ at 1.6 Å, Al₂ at 2.9 Å", "Ga₂O₃ ends, before relaxing and in one cell of its face, in GaO₂, Ga at 1.0 Å, O₂ at 2.1 Å", "AlInAs₂'s indices are on its ordered cell's axes, and its (001) is the (100) face of its parent zincblende"], "other_endings": [], "bonding": "shortest distance across 2.30 Å (O–In, the film's atom first); contacts within 1.17 times their covalent radii and 0.7 Å of both atoms' shortest: O–In 2.9 per nm² at 2.30 Å", "structure": {"cell_A": [[4.14, 4.14, 0.0], [-4.14, 4.14, 0.0], [0.0, 0.0, 60.48]], "symbols": "In As As Al Al As As In In As As Al Al As As In In As As Al Al As As In In As As Al Al As As In O O Ga Ga O O Ga Ga O O O O Ga Ga O O Ga Ga O O O O Ga Ga O O Ga Ga O O O O Ga Ga O O Ga Ga O O O O Ga Ga O O Ga Ga O O O O Ga Ga O O Ga Ga O O O O Ga Ga O O Ga Ga O O O O Ga Ga O O Ga Ga O O", "substrate_atoms": 32, "positions_from_the_learned_potential_A": [[-0.0, 0.01, 7.3], [0.0, 5.82, 7.5], [-0.0, 2.47, 7.49], [-2.07, 6.21, 8.92], [2.07, 6.21, 8.92], [2.09, 4.14, 10.3], [-2.09, 4.14, 10.3], [0.0, 0.0, 11.89], [0.0, 4.14, 11.89], [0.0, 6.21, 13.5], [0.0, 2.07, 13.5], [2.07, 2.07, 14.84], [2.07, 6.21, 14.84], [2.07, 4.14, 16.19], [-2.07, 4.14, 16.19], [0.0, 0.0, 17.79], [0.0, 4.14, 17.79], [0.0, 6.21, 19.39], [0.0, 2.07, 19.39], [2.07, 2.07, 20.74], [2.07, 6.21, 20.74], [2.07, 4.14, 22.09], [-2.07, 4.14, 22.09], [0.0, 0.0, 23.69], [0.0, 4.14, 23.69], [0.0, 6.19, 25.27], [-0.01, 2.08, 25.27], [2.06, 2.08, 26.64], [2.06, 6.21, 26.66], [2.47, 4.13, 28.0], [-2.41, 4.15, 28.05], [0.04, 4.11, 28.61], [-2.15, 4.11, 53.18], [-0.35, 2.31, 53.16], [-0.22, 4.24, 52.89], [0.82, 1.13, 52.3], [1.86, 2.16, 51.18], [-0.24, 4.27, 51.0], [-1.25, 3.21, 49.93], [3.87, 4.3, 49.23], [-0.11, 2.07, 49.08], [-2.39, 4.35, 49.01], [1.93, 2.09, 47.18], [1.75, 6.43, 47.09], [-2.23, 4.2, 47.0], [0.81, 3.22, 46.19], [-0.2, 2.16, 45.1], [-2.33, 4.29, 45.06], [-1.27, 5.3, 43.97], [-0.3, 2.25, 43.16], [-0.14, 4.16, 43.07], [1.75, 2.29, 42.98], [-0.15, 2.09, 41.13], [-2.39, 4.36, 41.04], [1.9, 2.13, 40.96], [-1.26, 3.22, 40.15], [-0.2, 4.23, 39.05], [1.8, 2.23, 39.02], [0.8, 1.17, 37.92], [1.76, 6.39, 37.11], [-2.22, 4.17, 37.02], [-0.32, 2.29, 36.93], [-0.14, 4.17, 35.09], [3.8, 4.38, 35.0], [-0.19, 2.15, 34.92], [-1.29, 5.29, 34.17], [-2.27, 4.25, 33.03], [-0.28, 2.23, 32.94], [0.83, 3.21, 31.88], [-2.37, 4.28, 31.09], [1.98, 2.07, 30.95], [-0.29, 4.37, 30.84], [-0.08, 6.18, 53.18], [1.72, 4.38, 53.16], [1.85, 6.31, 52.89], [2.89, 3.2, 52.3], [3.93, 4.23, 51.18], [1.83, 6.34, 51.0], [0.82, 5.28, 49.93], [1.8, 2.23, 49.23], [1.96, 4.14, 49.08], [-0.32, 6.42, 49.01], [4.0, 4.16, 47.18], [-0.32, 4.36, 47.09], [-0.16, 6.27, 47.0], [2.88, 5.29, 46.19], [1.87, 4.23, 45.1], [-0.26, 6.36, 45.06], [0.8, 7.37, 43.97], [1.77, 4.32, 43.16], [1.93, 6.23, 43.07], [3.82, 4.36, 42.98], [1.92, 4.16, 41.13], [-0.32, 6.43, 41.04], [3.97, 4.2, 40.96], [0.81, 5.29, 40.15], [1.87, 6.3, 39.05], [3.87, 4.3, 39.02], [2.87, 3.24, 37.92], [-0.31, 4.32, 37.11], [-0.15, 6.24, 37.02], [1.75, 4.36, 36.93], [1.93, 6.24, 35.08], [1.72, 2.31, 34.99], [1.89, 4.22, 34.92], [0.81, 7.39, 34.15], [-0.21, 6.29, 33.1], [1.81, 4.3, 32.95], [2.82, 5.35, 31.84], [-0.26, 6.4, 31.25], [3.99, 4.17, 31.0], [1.66, 6.47, 30.9]], "relaxed_positions_A": [[-0.0, 0.01, 7.3], [0.0, 5.82, 7.5], [-0.0, 2.47, 7.49], [-2.07, 6.21, 8.92], [2.07, 6.21, 8.92], [2.09, 4.14, 10.3], [-2.09, 4.14, 10.3], [0.0, 0.0, 11.89], [0.0, 4.14, 11.89], [0.0, 6.21, 13.5], [0.0, 2.07, 13.5], [2.07, 2.07, 14.84], [2.07, 6.21, 14.84], [2.07, 4.14, 16.19], [-2.07, 4.14, 16.19], [0.0, 0.0, 17.79], [0.0, 4.14, 17.79], [0.0, 6.21, 19.39], [0.0, 2.07, 19.39], [2.07, 2.07, 20.74], [2.07, 6.21, 20.74], [2.07, 4.14, 22.09], [-2.07, 4.14, 22.09], [0.0, 0.0, 23.69], [0.0, 4.14, 23.69], [0.01, 6.2, 25.28], [-0.0, 2.09, 25.29], [2.08, 2.1, 26.64], [2.07, 6.19, 26.66], [2.5, 4.14, 28.04], [-2.39, 4.16, 28.09], [0.08, 4.12, 28.57], [-2.16, 4.09, 53.14], [-0.36, 2.29, 53.12], [-0.23, 4.23, 52.85], [0.81, 1.12, 52.26], [1.85, 2.15, 51.14], [-0.25, 4.25, 50.96], [-1.26, 3.19, 49.88], [3.86, 4.28, 49.19], [-0.12, 2.05, 49.04], [-2.4, 4.33, 48.97], [1.92, 2.07, 47.14], [1.74, 6.41, 47.05], [-2.24, 4.18, 46.96], [0.8, 3.2, 46.15], [-0.21, 2.14, 45.06], [-2.34, 4.28, 45.02], [-1.28, 5.29, 43.93], [-0.31, 2.23, 43.12], [-0.15, 4.15, 43.03], [1.75, 2.27, 42.94], [-0.16, 2.08, 41.09], [-2.4, 4.35, 41.0], [1.9, 2.12, 40.91], [-1.27, 3.2, 40.1], [-0.21, 4.21, 39.01], [1.79, 2.21, 38.97], [0.79, 1.15, 37.88], [1.76, 6.38, 37.07], [-2.23, 4.15, 36.98], [-0.33, 2.28, 36.89], [-0.15, 4.15, 35.06], [3.79, 4.36, 34.97], [-0.2, 2.13, 34.86], [-1.31, 5.26, 34.12], [-2.28, 4.23, 32.98], [-0.29, 2.21, 32.91], [0.81, 3.2, 31.85], [-2.38, 4.26, 30.97], [1.97, 2.06, 30.94], [-0.31, 4.36, 30.83], [-0.09, 6.16, 53.14], [1.71, 4.36, 53.12], [1.84, 6.3, 52.85], [2.88, 3.19, 52.26], [3.92, 4.22, 51.14], [1.82, 6.32, 50.96], [0.81, 5.26, 49.88], [1.79, 2.21, 49.19], [1.95, 4.12, 49.04], [-0.33, 6.4, 48.97], [3.99, 4.14, 47.14], [-0.33, 4.34, 47.05], [-0.17, 6.25, 46.96], [2.87, 5.27, 46.15], [1.86, 4.21, 45.06], [-0.27, 6.35, 45.02], [0.79, 7.36, 43.93], [1.76, 4.3, 43.12], [1.92, 6.22, 43.03], [3.82, 4.34, 42.94], [1.91, 4.15, 41.09], [-0.33, 6.42, 41.0], [3.97, 4.19, 40.91], [0.8, 5.27, 40.1], [1.86, 6.28, 39.01], [3.86, 4.28, 38.97], [2.86, 3.22, 37.88], [-0.31, 4.31, 37.07], [-0.16, 6.22, 36.98], [1.74, 4.35, 36.89], [1.92, 6.23, 35.05], [1.71, 2.28, 34.97], [1.88, 4.2, 34.87], [0.81, 7.38, 34.09], [-0.22, 6.28, 33.08], [1.79, 4.28, 32.93], [2.81, 5.32, 31.81], [-0.27, 6.37, 31.22], [3.97, 4.14, 30.99], [1.64, 6.44, 30.89]], "largest_force_eV_per_A": 0.028}, "notes_on_the_results": {"known_limit": "Our DFT code often warns that a k-mesh, which is shifted off Γ, lacks the crystal's symmetry. For 107 bulk crystals with that warning, the HSE06 gaps were within 0.1 eV of VASP's. Its effect on the slabs is untested. ", "warnings": ["AlInAs₂'s bare levels, and so the dipole, are those of its partly filled plane, and may be far from a real surface's. So may the line-up, where the crystals hardly bond.", "Alone, the slab of AlInAs₂ has rearranged, moving an atom of In by 1.2 Å, much as in the joined cell. Its bare levels are that slab's, and the work is measured against it."]}, "run_times": ["structure search with the learned potential PET-MAD and D3 (112 atoms): 434 s on 16 vCPUs (AMD EPYC).", "r²SCAN+rVV10 potentials and edges of a bulk crystal in our DFT code, 2 runs (4 to 10 atoms): 4 to 6 s each on 16 vCPUs (AMD EPYC).", "HSE06 band edges of a bulk crystal in our DFT code, 2 runs (4 to 10 atoms): 7 to 10 s each on 16 vCPUs (AMD EPYC).", "r²SCAN+rVV10 relaxation of a slab in our DFT code, 3 runs (32 to 112 atoms): 38 to 749 s each on 16 vCPUs (AMD EPYC, Intel Xeon).", "r²SCAN+rVV10 single point of a slab in our DFT code, 3 runs (32 to 112 atoms): 15 to 160 s each on 16 vCPUs (AMD EPYC, Intel Xeon)."]}